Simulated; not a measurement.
{"reaction": "Ir(EtCp)(CO)2 + N2H4 → Ir(NH2NH)(CO)2 + EtCpH", "what": "Protolysis in the gas: the NH2NH of N2H4 takes the place of EtCp on Ir, and that leaves with its H.", "abbreviations": {"EtCpH": "1-ethylcyclopentadiene, C7H10", "EtCp": "ethylcyclopentadienyl, C7H9"}, "about": "One reaction of two uncharged molecules in the gas. The first is a precursor for atomic layer or chemical vapour deposition, a fragment of one or the product of its earlier exchanges, and the other a co-reactant, etchant, by-product or radical that it may meet. Such reactions run where doses overlap, and are only analogues of those on a surface. The reaction was listed by rule, so the same pair may react faster in another way, and its molecules may never have been made. Each is taken as a monomer, though some, such as BH3 and many of Al's, dimerise. Formulas show which atoms are joined, and no multiple bonds.", "method": {"program": "PySCF 2.15.1, in Gaussian basis sets with density fitting. Elements beyond Kr have scalar-relativistic core potentials, and lighter ones no relativity.", "search": "The learned potential OrbMol-v2 searched each molecule's shapes, conformers and spins. It sought the path from random guesses with the bonds half made, and by drawing the free molecules together, and followed each saddle down on both sides. Isomers of one complex are taken to interconvert freely.", "structures": "The lowest few forms of each molecule and the lowest path's saddles were relaxed in ωB97X-D3(BJ), in def2-TZVP with def2-SVP on C and H. So were that path's intermediates, and the reactants' complex and the deepest one where the potential binds them by over 34 kJ/mol, in one whole spin. That functional also gave the harmonic vibrations (by finite differences), the dipoles, the Mayer bond orders and the Hirshfeld charges, whose free atoms are spherical, spin-restricted Hartree–Fock ones.", "energies": "Single points on those structures in def2-TZVPD, with no counterpoise correction. ωB97M-V is the main method, and each molecule has the spin that is lowest in it. Open shells are unrestricted, and so is a singlet saddle, pair's complex or molecule with a partly filled d shell, where ωB97X-D3(BJ) finds that lower. Those states were tested for stability only in that functional, from which the others start. The d⁰ molecules of Cr, Ru and Os were tested too, unless a doubt says otherwise, but are taken as open shells only where all four functionals prefer that by 8 kJ/mol or more, since exact exchange favours it. Other singlet molecules are restricted and untested. r²SCAN has no exact exchange, and usually puts barriers too low. Spin–orbit coupling is left out, but for the levels of free O, OH and halogen atoms, which are from separate first-order PBE0 runs in our DFT code.", "thermal_terms": "Ideal gases at 1 bar, of rigid rotors with unscaled harmonic vibrations, each in one conformer. The entropy of modes under about 100 cm⁻¹ is damped by Grimme's formula. All the methods share these terms.", "rates": "Transition-state theory from the free reactants over each saddle, with Eckart's tunnelling. That is in series with their meeting, as hard spheres 5 Å across, and with the products' parting, by detailed balance with such a meeting (or for a single product, with its falling apart at kT/h). They're forward rates, in the limit of high pressure, with any complex in a steady state. An error of 10 kJ/mol changes one eightfold at 300 °C. The shared entropies' error can be tenfold too, and isn't in the spread."}, "known_errors": ["Against measurements on small molecules, ωB97M-V missed three of our five marks. Its reaction enthalpies are off by 7 kJ/mol on average (8%) in 27 cases with no transition metal, which passed, and by 20 (24%) in 14 with one, which missed. Its 16 rates of abstraction are off threefold on average, which passed. Its 12 other rates are off twentyfold, and their changes between like cases by 106%, which missed. The worst are its only two of transition metals: Ti(NMe2)4 with NH3 is ten million times too slow, for no known reason, and Fe(CO)4 with H2, which changes spin, 20,000 times too fast. Its 20 activation energies are off by 7 kJ/mol (42%), which missed. In that order CCSD(T), which lacks that Ti case, is off by 6%, 16%, elevenfold, eightfold and 21%. Four more cases have no calculated rate. Nearly all the rates are of silanes and germanes, and none is of Mo, W, Ru, Rh or Ir, nor of an exchange between centres, a silylation, an addition to an oxo or a transfer of O.", "In 47 random cases with a rate, most of them small, a separate search from other random starts gave one over ten times higher in 1 (2%), by 300,000 times, and over ten times lower in 2.", "DFT refines only the potential's lowest saddle for a stage, unless that fails. "], "molecules": {"Ir(EtCp)(CO)2": {"spin": "singlet", "reacting_bonds": ["Ir–C 2.23 Å, order 0.39; summed over that group's 5 donor atoms, 1.79"], "charges_e": ["Ir +0.04"], "dipole_D": 3.84, "symmetry_number": 1}, "N2H4": {"spin": "singlet", "reacting_bonds": ["H–N 1.02 Å, order 0.99"], "dipole_D": 2.04, "symmetry_number": 2}, "Ir(NH2NH)(CO)2": {"spin": "singlet", "reacting_bonds": ["Ir–N 2.03 Å, order 0.73; summed over that group's 2 donor atoms, 1.27"], "charges_e": ["Ir +0.01"], "dipole_D": 4.49, "symmetry_number": 1}, "EtCpH": {"spin": "singlet", "reacting_bonds": ["H–C 1.11 Å, order 0.92"], "dipole_D": 0.76, "symmetry_number": 1}}, "reaction_enthalpy_at_298_K_kJ_mol": {"ωB97M-V": 97.1, "PW6B95-D3(BJ)": 93.1, "PBE0-D3(BJ)": 90.8, "r²SCAN-D4": 73.5, "range": "23.6 kJ/mol, 27% of their mean size", "signs": "agree"}, "of_which_zero_point_kJ_mol": -1.1, "reaction_entropy_at_298_K_J_mol_K": 16.6, "ωB97M-V_reaction_free_energy_at_1_bar_kJ_mol": {"100 °C": 90.4, "200 °C": 88.1, "300 °C": 85.8, "400 °C": 83.3}, "paths": [{"whole_spin": "singlet", "tries": 324, "path": "The lowest that one search found. A lower one may exist.", "another_search": "Those tries were in two searches, and the other's path is 2.7 powers of ten slower at 300 °C in ωB97M-V.", "stages": [{"saddle_between": "the reactants' complex and the products' complex, by descents on the potential, whose saddle is like this one", "imaginary_mode_cm-1": "296i", "enthalpy_over_the_free_reactants_at_298_K_kJ_mol": {"ωB97M-V": 112.3, "PW6B95-D3(BJ)": 111.5, "PBE0-D3(BJ)": 94.7, "r²SCAN-D4": 73.3, "range": "39.0 kJ/mol, 40% of their mean size", "signs": "agree"}, "of_which_zero_point_kJ_mol": -4.8, "entropy_at_298_K_J_mol_K": -171.4, "parting": ["Ir–C 2.38 Å, order 0.35; summed over that group's 5 donor atoms, 0.62", "H–N 1.69 Å, order 0.15"], "forming": ["Ir–N 2.06 Å, order 0.64; summed over that group's 2 donor atoms, 0.71", "H–C 1.18 Å, order 0.72"], "charge_on_the_first_reactants_atoms_e": 0.07, "structure_Å": "Ir 0.00 0.00 0.00; C 1.20 2.61 2.24; H 1.03 3.65 2.54; H 1.09 2.55 1.14; H 2.24 2.35 2.49; C 0.20 1.67 2.92; H -0.83 1.95 2.65; H 0.28 1.78 4.02; C 0.43 0.22 2.60; C 1.70 -0.49 2.81; H 2.36 -0.15 3.61; C 1.37 -1.94 2.67; H 2.09 -2.75 2.78; C 0.09 -2.06 2.25; H -0.43 -2.98 1.98; C -0.53 -0.72 2.20; H -1.60 -0.54 2.24; C -1.86 0.26 -0.08; O -2.99 0.43 -0.14; C 0.20 0.44 -1.78; O 0.33 0.72 -2.88; N 2.55 -1.46 -0.54; H 2.09 -1.62 -1.43; H 2.28 -2.24 0.05; N 2.04 -0.28 0.09; H 2.60 0.49 -0.25; H 2.23 -0.31 1.77"}], "lowest_complexes_found": [{"what": "the products' complex", "enthalpy_over_the_free_reactants_at_298_K_kJ_mol": {"ωB97M-V": 60.9, "PW6B95-D3(BJ)": 56.5, "PBE0-D3(BJ)": 51.5, "r²SCAN-D4": 35.6, "range": "25.3 kJ/mol, 49% of their mean size", "signs": "agree"}, "entropy_at_298_K_J_mol_K": -148.1, "parting": ["Ir–C 3.79 Å, order 0.00", "H–N 3.78 Å, order 0.00"], "forming": ["Ir–N 2.03 Å, order 0.75; summed over that group's 2 donor atoms, 1.32", "H–C 1.11 Å, order 0.90"], "charge_on_the_first_reactants_atoms_e": -0.06}]}], "rates": {"°C": [100, 200, 300, 400], "log10_rate_constant_cm3_per_molecule_and_s": {"ωB97M-V": [-31.1, -27.7, -25.4, -23.8], "PW6B95-D3(BJ)": [-31.0, -27.6, -25.3, -23.7], "PBE0-D3(BJ)": [-28.7, -25.8, -23.8, -22.4], "r²SCAN-D4": [-25.7, -23.4, -21.9, -20.8], "range": [5.4, 4.3, 3.5, 3.0]}, "ωB97M-V_log10_chance_per_collision": [-21.7, -18.4, -16.1, -14.5], "ωB97M-V_limited_at_300_°C_by": "a saddle", "ωB97M-V_tunnelling_factor_at_the_highest_saddle": [1.1, 1.0, 1.0, 1.0]}, "run_times": ["search over shapes, conformers and spins, with the learned potential OrbMol-v2, 4 runs (6 to 21 atoms): 16 to 194 s each on 4 vCPUs (AMD EPYC).", "ωB97X-D3(BJ) relaxations and vibrations, and single points in four functionals, in PySCF, 2 runs (10 to 21 atoms): 642 to 3,504 s each on 8 vCPUs (AMD EPYC, Intel Xeon).", "ωB97X-D3(BJ) relaxations and vibrations, and single points in four functionals, in PySCF, 2 runs (6 to 17 atoms): 35 to 633 s each on 4 vCPUs (AMD EPYC).", "search for a reaction's path, with the learned potential OrbMol-v2, 3 runs (27 atoms): 2,101 to 2,371 s each on 16 vCPUs (AMD EPYC).", "ωB97X-D3(BJ) saddle search and vibrations, and single points in four functionals, in PySCF, 2 runs (27 atoms): 3,520 to 7,985 s each on 16 vCPUs (AMD EPYC, Intel Xeon).", "ωB97X-D3(BJ) relaxation of a complex, its vibrations, and single points in four functionals, in PySCF, 2 runs (27 atoms): 3,252 to 5,083 s each on 16 vCPUs (AMD EPYC)."]}